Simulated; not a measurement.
{"formula": "Na2Ba4Mo2O11", "space_group": "Amm2", "property": "effective masses", "method": {"name": "r²SCAN without spin–orbit coupling or phonons, as the bare bands' conductivity masses, averaged over each edge's carriers at 300 K", "program": "The DFT code and BoltzTraP2 26.3.1", "known_error": "We have no test on bands as narrow as its holes', whose masses depend strongly on the functional, and whose real carriers often hop as small polarons, while in our tests the electrons' masses of 12 semiconductors were 8% off HSE06's."}, "notes": ["A carrier's mass is the harmonic mean over directions.", "The distance to the next band is the least at one k-point, among the states within 0.1 eV of the edge.", "Coordinates of k are in the reciprocal axes of the conventional cell.", "The remaining notes are on the crystal's structure and ground state.", "In a wide-gap oxide of Ti, V, Nb, Ta, Mo or W, the gap in r²SCAN is typically 0 to 15% below the measured edge of absorption, by our tests."], "values": {"electron_mass_mₑ": 2.3, "electron_masses_by_direction_mₑ": {"along a": 2.1, "along c": 2.2, "along b": 2.8}, "electron_density_of_states_mass_mₑ": 2.7, "effective_density_of_conduction_states_at_300_K_per_cm3": 1.1e+20, "conduction_bottom_at": "zone-boundary point k = (0, 0, 1)", "distance_to_the_next_conduction_band_eV": 0.01, "hole_mass_mₑ": 5.2, "hole_masses_by_direction_mₑ": {"along c": 3.6, "along b": 4.3, "along a": 15}, "hole_density_of_states_mass_mₑ": 6.4, "effective_density_of_valence_states_at_300_K_per_cm3": 4.1e+20, "valence_top_at": "Γ", "distance_to_the_next_valence_band_eV": 0.0}, "structure": {"cell": {"a": 8.526, "b": 8.273, "c": 8.37}, "sites": [["Na", "2a", 0, 0, 0], ["Na", "2b", 0.5, 0, 0.4697], ["Ba", "8f", 0.2226, 0.2462, 0.2555], ["Mo", "2a", 0, 0, 0.5063], ["Mo", "2b", 0.5, 0, 0.9904], ["O", "2a", 0, 0, 0.273], ["O", "2a", 0, 0, 0.7309], ["O", "2b", 0.5, 0, 0.2043], ["O", "4c", 0.2294, 0, 0.5075], ["O", "4c", 0.2777, 0, 0.9747], ["O", "4d", 0, 0.23, 0.498], ["O", "4e", 0.5, 0.2004, 0.8932]], "relaxed_in": "r²SCAN", "starting_structure": "a guess, made by putting other elements into another crystal's structure, and relaxing or resizing it with learned potentials"}, "ground_state": {"method": "r²SCAN", "program": "dft", "energy_above_hull_meV_per_atom": 0, "magnetic_order": "none"}, "run_times": {"this_property": ["r²SCAN single point with band energies, 5 runs (19 atoms, 32 k-points): from 9 s (bands at 42 k-points) to 55 s (bands at 320 k-points) on 16 vCPUs (AMD EPYC), summing to 2.9 min.", "BoltzTraP2, band interpolation and Boltzmann transport (19 atoms, 11 bands, 433 irreducible k-points): 7 s on 4 vCPUs (AMD EPYC).", "Together these used 47 vCPU-minutes."]}}